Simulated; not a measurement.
{"title": "Diffusion of Ar through IrAl, as an interstitial", "series": ["Ar in intermetallic compounds, between the sites", "Light impurities in IrAl, between the sites"], "method": "Plane-wave PAW DFT in VASP 6.6.1, in a neutral periodic cell of the ideal crystal, of fixed size, with no spin–orbit coupling. The supercells have no spin, though PBEsol tested the guest's main structures for a moment. The learned potentials PET-OMat-S 1.0 and PET-MAD-S 1.6 proposed structures and shaped the optimiser's steps, and give none of the values. r²SCAN relaxed them with quicker settings: a coarse 2×2×2 k-mesh, a smearing of 0.2 eV, a cutoff of 400 eV, and softer PAW datasets, some with fewer semicore shells. Those also gave the guest's force constants, by central differences with the host held still. Its final energies are single points at 500 eV, with the recommended or harder datasets, on a 5×5×5 mesh in the coarse mesh's density (Harris's energy), extrapolated from a smearing of 0.1 eV to none. For those each structure was given any symmetry that it had within 0.1 Å, and stretched to those datasets' lattice, which was relaxed at 800 eV. r²SCAN+rVV10, PBEsol and RPBE gave single points at those structures on the coarse mesh, stretched to each one's own lattice (for r²SCAN+rVV10 only to first order, by the pressure), and take r²SCAN's correction for the mesh and its force constants. Each relaxed its own gases and elements.", "search": "Between them the potentials found 10 forms and tried 81 paths. r²SCAN's runs on those that could matter numbered 9 for single points, 2 for relaxations and 4 for searches for saddles. Each new saddle that converged was followed down to its ends. Twenty random cases were searched again, harder and from another seed but with the same potentials. They gave no path that was over 0.02 eV (1%) lower. The guest may push out a host atom that stays near, but the crystal has no other defect. In a real film, grain boundaries are often much faster than the lattice.", "definitions": "A migration barrier is the highest saddle of the lowest path found on which the guest can travel without end in those directions, over its lowest form. Directions are on the conventional cell's three axes. The diffusivity is a lone interstitial's, from harmonic transition-state theory for each hop found, summed over the crystal's network of them. It counts only the guest's own vibrations, and leaves out the host's, tunnelling, recrossing, expansion, melting and changes of phase. The theory fails where a barrier is under a few kT, and an error of 0.1 eV is 0.75 decades at 400 °C. The activation energy and D₀ are those of the tangent to ln D against 1/kT. The permeability is the interstitials' steady flux times a film's thickness, with 1 bar of each named gas on one side and no guest on the other. It assumes a dilute solution, surfaces in equilibrium with the gases, and that no compound of the guest forms, so under a reactive gas it's only a coefficient, to be scaled down to the guest's real activity. A relaxation volume is the defect's swelling of the crystal at a fixed shape: the rise in the cell's pressure times its volume, over the bulk modulus for an even scaling of the perfect crystal. A free crystal's can differ much where the crystal is anisotropic or its atoms shift under pressure, and a small one even in sign. The strain energy is roughly what the even swelling would release, and hasn't been taken off.", "known_errors": "We found no sound measurement for this sort of guest and host, so these values are unchecked. In tests, a still finer mesh moved barriers by up to 0.04 eV (3%) in eight cases, harder datasets at 600 eV by up to 0.01 eV (1%) in six, and a self-consistent density by as much in five. The fine mesh's own correction can be 0.2 eV (about 10%), so the path that the coarse one chose may not be quite the lowest. The cell's size wasn't tested. Relaxation volumes come from the coarse mesh, and were up to 12% off for five interstitials, and probably about 20% for copper's vacancy, though one doubtful test gave 50%. A hop that seemed to lie well under the highest had only one single point, which can miss its top.", "doubts": ["Some of these results are doubtful; see the notes after them."], "host": {"name": "IrAl", "structure": "CsCl type", "space_group": "Pm-3m (221)", "r²SCAN lattice constants, Å": [2.994, 2.994, 2.994], "r²SCAN bulk modulus, under a uniform stretch with no relaxation, GPa": 253, "supercell": "108 sites, about 13 Å or more from their images", "formation energy, eV per atom": {"r²SCAN": -1.07, "r²SCAN+rVV10": -1.06, "PBEsol": -0.94, "RPBE": -0.94}, "r²SCAN mean Bader charges, e": {"Ir": -2.25, "Al": 2.25}}, "traps": "In r²SCAN, the Al vacancy binds this guest by 7.52 eV. In r²SCAN, the Ir vacancy binds this guest by 6.96 eV. With vacancies in equilibrium, r²SCAN has at most about 10^-47 of the guests as interstitials at 400 °C. So a measured diffusivity would be that much lower, unless the guest moves faster with vacancies, which wasn't calculated. Such traps lower the effective diffusivity, but not the steady permeation by interstitials.", "values": {"migration barrier in all three dimensions, eV": {"static": {"r²SCAN": 0.45, "r²SCAN+rVV10": 0.46, "PBEsol": 0.4, "RPBE": 0.31}, "with zero-point energies": {"r²SCAN": 0.43, "r²SCAN+rVV10": 0.45, "PBEsol": 0.38, "RPBE": 0.3}}, "agreement": "r²SCAN, r²SCAN+rVV10, PBEsol and RPBE put the lowest static barrier from 0.31 to 0.46 eV, a spread of 33% of r²SCAN's value. Only r²SCAN is at its own minimum and saddle, which may explain part of that.", "diffusivity": {"log₁₀ D, with D in m²/s": {"100 °C": {"r²SCAN": -13.0, "r²SCAN+rVV10": -13.2, "PBEsol": -12.3, "RPBE": -11.1}, "400 °C": {"r²SCAN": -10.3, "r²SCAN+rVV10": -10.4, "PBEsol": -9.9, "RPBE": -9.3}, "800 °C": {"r²SCAN": -9.1, "r²SCAN+rVV10": -9.1, "PBEsol": -8.8, "RPBE": -8.4}}, "activation energy at 400 °C, eV": {"r²SCAN": 0.44, "r²SCAN+rVV10": 0.46, "PBEsol": 0.39, "RPBE": 0.31}, "log₁₀ D₀ at 400 °C, with D₀ in m²/s": {"r²SCAN": -7.0, "r²SCAN+rVV10": -7.0, "PBEsol": -7.0, "RPBE": -7.0}}, "log₁₀ of the permeability, in atoms m⁻¹ s⁻¹": {"under Ar": {"100 °C": {"r²SCAN": -194.7, "r²SCAN+rVV10": -193.5, "PBEsol": -179.7, "RPBE": -182.5}, "400 °C": {"r²SCAN": -101.0, "r²SCAN+rVV10": -100.4, "PBEsol": -92.7, "RPBE": -94.3}, "800 °C": {"r²SCAN": -57.6, "r²SCAN+rVV10": -57.2, "PBEsol": -52.4, "RPBE": -53.4}}}}, "the lowest form, in r²SCAN": {"form": "The guest lies 1.67 Å from the nearest site, which is one of Ir.", "guest's nearest atoms' distances, Å": {"Al": [2.14, 2.14, 2.77, 2.77], "Ir": [2.21, 2.21]}, "guest's Bader charge, e": -0.46, "guest's Bader volume, Å³": 12.6, "quanta of the guest's vibrations, meV": [39, 40, 47], "relaxation volume, Å³": 29.3, "strain energy of the fixed cell, eV": 0.47, "atoms around the guest (x y z from it, Å)": "Al -1.03 0.00 -1.88; Al -1.03 0.00 1.88; Ir 1.05 1.95 0.00; Ir 1.05 -1.95 0.00; Al 2.34 0.00 -1.48; Al 2.34 0.00 1.48; Ir -2.41 -1.51 0.00; Ir -2.41 1.51 0.00; Ir 0.75 -1.51 2.95; Ir 0.75 1.51 -2.95; Ir 0.75 -1.51 -2.95; Ir 0.75 1.51 2.95; Al -0.76 -2.99 1.44; Al -0.76 2.99 -1.44; Al -0.76 2.99 1.44; Al -0.76 -2.99 -1.44"}, "the highest saddle for travel in all three dimensions, in r²SCAN": {"on a hop in which": "the guest moves 1.05 Å", "form": "The guest lies 1.57 Å from the nearest site, which is one of Ir.", "guest's nearest atoms' distances, Å": {"Al": [2.14, 2.43, 2.43, 2.71], "Ir": [2.17, 2.17]}, "guest's Bader charge, e": -0.47, "guest's Bader volume, Å³": 12.8, "quanta of the guest's vibrations across the path, meV": [41, 58], "relaxation volume, Å³": 30.9, "strain energy of the fixed cell, eV": 0.52, "atoms around the guest (x y z from it, Å)": "Al -1.51 0.00 1.51; Ir 0.42 2.08 -0.42; Ir 0.42 -2.08 -0.42; Al 2.04 0.00 1.33; Al -1.33 0.00 -2.04; Al 1.92 0.00 -1.92; Ir -2.67 -1.51 -0.33; Ir 0.33 -1.51 2.67; Ir 0.33 1.51 2.67; Ir -2.67 1.51 -0.33; Al -1.19 -3.05 1.19; Al -1.19 3.05 1.19"}, "path": {"about": "These hops can be repeated without end, with any steps between forms that differ by under 0.35 Å, which are taken to have no barrier and aren't listed. Energies here are r²SCAN's with the quicker settings, which can be 0.1 eV or more off, over form A, which is the lowest. A form with no energy wasn't fully relaxed in DFT, and its shape may be a learned potential's.", "forms": {"A": {"energy, eV": 0.0, "form": "The guest lies 1.67 Å from the nearest site, which is one of Ir.", "guest's nearest atoms' distances, Å": {"Al": [2.14, 2.14, 2.77, 2.77], "Ir": [2.21, 2.21]}}}, "hops": [{"from": "A", "to": "A", "in which": "the guest moves 1.07 Å", "top, eV": 0.08}, {"from": "A", "to": "A", "in which": "the guest moves 1.05 Å", "top, eV": 0.4}]}, "notes_on_the_results": {"doubts": ["In r²SCAN, vacancies of all its elements, in the crystal's own proportions, cost only -0.02 eV each. So the real crystal is probably full of them, and the ideal one may describe it poorly.", "The fixed cell holds 0.47 eV of strain with the lowest interstitial, and in a larger one its energy would probably be lower by half of that or more.", "The fixed cell holds 0.52 eV of strain with the highest saddle, and in a larger one its energy would probably be lower by half of that or more."]}, "run_times": ["a perfect crystal, relaxed in r²SCAN in VASP, 4 runs (1 to 2 atoms): 28 to 86 s each on 32 vCPUs (AMD EPYC, Intel Xeon).", "a perfect crystal, relaxed in PBEsol in VASP, 3 runs (1 to 2 atoms): 27 to 42 s each on 32 vCPUs (AMD EPYC).", "a perfect crystal, relaxed in RPBE in VASP, 3 runs (1 to 2 atoms): 27 to 52 s each on 32 vCPUs (AMD EPYC).", "a perfect crystal, relaxed in r²SCAN+rVV10 in VASP, 3 runs (1 to 2 atoms): 52 to 92 s each on 32 vCPUs (AMD EPYC, Intel Xeon).", "a reference gas, relaxed in r²SCAN in VASP, with its vibrations (1 atoms): 55 s on 16 vCPUs (AMD EPYC).", "a reference gas, relaxed in PBEsol in VASP, with its vibrations (1 atoms): 25 s on 16 vCPUs (Intel Xeon).", "a reference gas, relaxed in RPBE in VASP, with its vibrations (1 atoms): 31 s on 16 vCPUs (AMD EPYC).", "a reference gas, relaxed in r²SCAN+rVV10 in VASP, with its vibrations (1 atoms): 80 s on 16 vCPUs (Intel Xeon).", "single points in r²SCAN and r²SCAN+rVV10 in VASP, with Bader charges by critic2, and r²SCAN's levels on the fine mesh, 3 runs (108 to 109 atoms): 1,944 to 3,781 s each on 32 vCPUs (AMD EPYC, Intel Xeon).", "a PBEsol single point in VASP, on the coarse mesh, 3 runs (108 to 109 atoms): 504 to 609 s each on 16 vCPUs (AMD EPYC, Intel Xeon).", "a RPBE single point in VASP, on the coarse mesh, 3 runs (108 to 109 atoms): 495 to 524 s each on 16 vCPUs (AMD EPYC).", "a search for forms and paths with the learned potential PET-OMat-S 1.0, which only proposes structures (109 atoms): 587 s on 8 vCPUs (AMD EPYC).", "a search for forms and paths with the learned potential PET-MAD-S 1.6, which only proposes structures (109 atoms): 777 s on 8 vCPUs (AMD EPYC).", "the choice of the next runs, with any further paths from the learned potential PET-OMat-S 1.0, 7 runs: 2 to 222 s each on 4 vCPUs (AMD EPYC, Intel Xeon).", "a r²SCAN single point in VASP, to screen a proposed structure, 9 runs (109 atoms): 387 to 628 s each on 16 vCPUs (AMD EPYC, Intel Xeon).", "a r²SCAN relaxation in VASP, with the guest's force constants, 2 runs (109 atoms): 1,867 to 2,879 s each on 32 vCPUs (AMD EPYC).", "a r²SCAN search for a saddle in VASP, with the guest's force constants and a descent to its ends, 4 runs (109 atoms): 1,637 to 6,804 s each on 32 vCPUs (AMD EPYC, Intel Xeon).", "PBEsol single points in VASP, with and without spin, 2 runs (109 atoms): 1,283 to 1,617 s each on 16 vCPUs (AMD EPYC)."]}